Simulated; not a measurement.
{"formula": "Hf(P2S6)2", "space_group": "I4_1/a", "property": "elastic stiffness", "method": {"name": "r²SCAN, from the stresses under strains of about 1% with the atoms relaxed, at 0 K", "program": "dft", "known_error": "In our tests of r²SCAN on semiconductors and insulators without moments, the bulk modulus was typically 6% from the measured one (167 crystals), and the shear modulus 4%, mostly too high (57)."}, "notes": ["The constants are the independent ones, in Voigt's notation, with x along a and y in the plane of a and b.", "The first three moduli are a polycrystal's, as Hill's means of Reuss's and Voigt's bounds, and they give the sound speeds and the Debye temperature. The hydrostatic bulk modulus is a single crystal's, in the limit of zero pressure. The minimum conductivity is Cahill's estimate of what vibrations alone would carry in the same solid fully disordered, at high temperature, and isn't the crystal's.", "An elastically stable crystal can still have unstable vibrations.", "The values leave out spin–orbit coupling.", "The remaining notes are on the crystal's structure and ground state.", "The gap in r²SCAN is typically 20 to 30% too narrow, by our tests."], "caution": "Some of these results are doubtful; see the notes after them.", "structure": {"origin_choice": 2, "cell": {"a": 12.894, "c": 9.678}, "sites": [["Hf", "4a", 0, 0.25, 0.125], ["P", "16f", 0.0063, 0.0696, 0.3786], ["S", "16f", 0.0717, 0.4232, 0.5732], ["S", "16f", 0.0724, 0.3638, 0.9037], ["S", "16f", 0.0881, 0.424, 0.2138]], "relaxed_in": "r²SCAN", "starting_structure": "a guess, made by putting other elements into another crystal's structure, and relaxing or resizing it with learned potentials"}, "values": {"bulk_modulus_GPa": 27.9, "shear_modulus_GPa": 9.3, "young_modulus_GPa": 25.0, "poisson_ratio": 0.35, "elastically_stable": true, "elastic_constants_GPa": {"C11": 29.9, "C12": 18.0, "C13": 18.7, "C33": 118, "C44": 6.9, "C66": 4.3, "C16": -0.7}, "density_g_per_cm3": 2.84, "hydrostatic_bulk_modulus_GPa": 23.7, "bulk_modulus_bounds_GPa": [23.7, 32.0], "shear_modulus_bounds_GPa": [6.8, 11.8], "universal_anisotropy_index": 4.1, "bulk_over_shear_modulus": 3.01, "young_moduli_along_x_y_z_GPa": [18.3, 18.3, 103], "linear_compressibilities_along_x_y_z_per_TPa": [20.0, 20.0, 2.13], "longitudinal_sound_speed_km_per_s": 3.77, "transverse_sound_speed_km_per_s": 1.81, "mean_sound_speed_km_per_s": 2.03, "debye_temperature_K": 211, "minimum_lattice_thermal_conductivity_W_per_m_K": 0.5}, "ground_state": {"method": "r²SCAN", "program": "dft", "energy_above_hull_meV_per_atom": 7, "magnetic_order": "none"}, "notes_on_the_results": {"notes": ["The crystal is so anisotropic that its polycrystal's moduli are only a rough guide."]}, "run_times": {"this_property": ["r²SCAN relaxation in a fixed cell for the elastic constants, 5 runs (34 atoms, 3×3×3 k-mesh): from 13 s (3 steps) to 51 s (7 steps) on 16 vCPUs (AMD EPYC), summing to 2.9 min."]}}